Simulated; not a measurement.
{"reaction": "NbCp(CO)4 + HI → NbI(CO)4 + CpH", "what": "Protolysis in the gas: the I of HI takes the place of Cp on Nb, and that leaves with its H.", "abbreviations": {"CpH": "cyclopentadiene, C5H6", "Cp": "cyclopentadienyl, C5H5"}, "about": "One reaction of two uncharged molecules in the gas. The first is a precursor for atomic layer or chemical vapour deposition, a fragment of one or the product of its earlier exchanges, and the other a co-reactant, etchant, by-product or radical that it may meet. Such reactions run where doses overlap, and are only analogues of those on a surface. The reaction was listed by rule, so the same pair may react faster in another way, and its molecules may never have been made. Each is taken as a monomer, though some, such as BH3 and many of Al's, dimerise. Formulas show which atoms are joined, and no multiple bonds.", "method": {"program": "PySCF 2.15.1, in Gaussian basis sets with density fitting. Elements beyond Kr have scalar-relativistic core potentials, and lighter ones no relativity.", "search": "The learned potential OrbMol-v2 searched each molecule's shapes, conformers and spins. It sought the path from random guesses with the bonds half made, and by drawing the free molecules together, and followed each saddle down on both sides. Isomers of one complex are taken to interconvert freely.", "structures": "The lowest few forms of each molecule and the lowest path's saddles were relaxed in ωB97X-D3(BJ), in def2-TZVP with def2-SVP on C and H. So were that path's intermediates, and the reactants' complex and the deepest one where the potential binds them by over 34 kJ/mol, in one whole spin. That functional also gave the harmonic vibrations (by finite differences), the dipoles, the Mayer bond orders and the Hirshfeld charges, whose free atoms are spherical, spin-restricted Hartree–Fock ones.", "energies": "Single points on those structures in def2-TZVPD, with no counterpoise correction. ωB97M-V is the main method, and each molecule has the spin that is lowest in it. Open shells are unrestricted, and so is a singlet saddle, pair's complex or molecule with a partly filled d shell, where ωB97X-D3(BJ) finds that lower. Those states were tested for stability only in that functional, from which the others start. The d⁰ molecules of Cr, Ru and Os were tested too, unless a doubt says otherwise, but are taken as open shells only where all four functionals prefer that by 8 kJ/mol or more, since exact exchange favours it. Other singlet molecules are restricted and untested. r²SCAN has no exact exchange, and usually puts barriers too low. Spin–orbit coupling is left out, but for the levels of free O, OH and halogen atoms, which are from separate first-order PBE0 runs in our DFT code.", "thermal_terms": "Ideal gases at 1 bar, of rigid rotors with unscaled harmonic vibrations, each in one conformer. The entropy of modes under about 100 cm⁻¹ is damped by Grimme's formula. All the methods share these terms.", "rates": "Transition-state theory from the free reactants over each saddle, with Eckart's tunnelling. That is in series with their meeting, as hard spheres 5 Å across, and with the products' parting, by detailed balance with such a meeting (or for a single product, with its falling apart at kT/h). They're forward rates, in the limit of high pressure, with any complex in a steady state. An error of 10 kJ/mol changes one eightfold at 300 °C. The shared entropies' error can be tenfold too, and isn't in the spread."}, "known_errors": ["Against measurements on small molecules, ωB97M-V missed three of our five marks. Its reaction enthalpies are off by 7 kJ/mol on average (8%) in 27 cases with no transition metal, which passed, and by 20 (24%) in 14 with one, which missed. Its 16 rates of abstraction are off threefold on average, which passed. Its 12 other rates are off twentyfold, and their changes between like cases by 106%, which missed. The worst are its only two of transition metals: Ti(NMe2)4 with NH3 is ten million times too slow, for no known reason, and Fe(CO)4 with H2, which changes spin, 20,000 times too fast. Its 20 activation energies are off by 7 kJ/mol (42%), which missed. In that order CCSD(T), which lacks that Ti case, is off by 6%, 16%, elevenfold, eightfold and 21%. Four more cases have no calculated rate. Nearly all the rates are of silanes and germanes, and none is of Mo, W, Ru, Rh or Ir, nor of an exchange between centres, a silylation, an addition to an oxo or a transfer of O.", "In 47 random cases with a rate, most of them small, a separate search from other random starts gave one over ten times higher in 1 (2%), by 300,000 times, and over ten times lower in 2.", "DFT refines only the potential's lowest saddle for a stage, unless that fails. "], "molecules": {"NbCp(CO)4": {"spin": "singlet", "reacting_bonds": ["Nb–C 2.38 Å, order 0.40; summed over that group's 5 donor atoms, 1.92"], "charges_e": ["Nb +0.33"], "dipole_D": 3.51, "symmetry_number": 1}, "HI": {"spin": "singlet", "reacting_bonds": ["H–I 1.61 Å, order 0.99"], "dipole_D": 0.51, "symmetry_number": 1}, "NbI(CO)4": {"spin": "singlet", "reacting_bonds": ["Nb–I 2.64 Å, order 1.04"], "charges_e": ["Nb +0.36"], "dipole_D": 0.41, "symmetry_number": 4}, "CpH": {"spin": "singlet", "reacting_bonds": ["H–C 1.11 Å, order 0.92"], "dipole_D": 0.49, "symmetry_number": 2}}, "reaction_enthalpy_at_298_K_kJ_mol": {"ωB97M-V": 104.6, "PW6B95-D3(BJ)": 104.7, "PBE0-D3(BJ)": 96.2, "r²SCAN-D4": 90.2, "range": "14.5 kJ/mol, 15% of their mean size", "signs": "agree"}, "of_which_zero_point_kJ_mol": 9.0, "reaction_entropy_at_298_K_J_mol_K": 25.2, "ωB97M-V_reaction_free_energy_at_1_bar_kJ_mol": {"100 °C": 95.0, "200 °C": 92.5, "300 °C": 90.0, "400 °C": 87.7}, "paths": [{"whole_spin": "singlet", "tries": 176, "path": "The lowest found. A lower one may exist.", "stages": [{"saddle_between": "the reactants' complex and the products' complex, by descents in DFT", "imaginary_mode_cm-1": "221i", "enthalpy_over_the_free_reactants_at_298_K_kJ_mol": {"ωB97M-V": 119.0, "PW6B95-D3(BJ)": 115.4, "PBE0-D3(BJ)": 107.9, "r²SCAN-D4": 106.5, "range": "12.5 kJ/mol, 11% of their mean size", "signs": "agree"}, "of_which_zero_point_kJ_mol": 1.3, "entropy_at_298_K_J_mol_K": -159.5, "parting": ["Nb–C 2.35 Å, order 0.34; summed over that group's 5 donor atoms, 1.85", "H–I 2.22 Å, order 0.43"], "forming": ["Nb–I 3.99 Å, order 0.15", "H–C 1.27 Å, order 0.53"], "other_bonds_between_the_two": ["Nb–H 2.22 Å, order 0.13"], "charge_on_the_first_reactants_atoms_e": 0.49, "structure_Å": "Nb 0.00 0.00 0.00; C 0.05 2.29 0.53; H -0.15 3.36 0.38; C 1.45 1.80 0.55; H 2.22 2.14 -0.14; C 1.61 0.92 1.61; H 2.53 0.40 1.88; C 0.36 0.79 2.30; H 0.19 0.15 3.17; C -0.59 1.58 1.67; H -1.63 1.72 1.98; C 1.44 -1.48 -0.26; O 2.26 -2.27 -0.38; C -0.72 -1.72 0.93; O -1.12 -2.64 1.48; C 0.36 -0.12 -2.11; O 0.60 -0.24 -3.22; C -1.94 -0.37 -0.85; O -2.97 -0.63 -1.24; I -1.62 2.75 -2.40; H -0.54 2.08 -0.57"}], "lowest_complexes_found": [{"what": "the products' complex", "enthalpy_over_the_free_reactants_at_298_K_kJ_mol": {"ωB97M-V": -8.0, "PW6B95-D3(BJ)": -4.7, "PBE0-D3(BJ)": -0.2, "r²SCAN-D4": 12.3, "range": "20.3 kJ/mol, of values near zero", "signs": "differ"}, "entropy_at_298_K_J_mol_K": -153.9, "parting": ["Nb–C 2.28 Å, order 0.61; summed over that group's 5 donor atoms, 2.27", "H–I 4.84 Å, order 0.00"], "forming": ["Nb–I 2.80 Å, order 1.02", "H–C 1.10 Å, order 0.95"], "charge_on_the_first_reactants_atoms_e": 0.23}]}], "rates": {"°C": [100, 200, 300, 400], "log10_rate_constant_cm3_per_molecule_and_s": {"ωB97M-V": [-31.4, -27.8, -25.4, -23.7], "PW6B95-D3(BJ)": [-30.9, -27.4, -25.0, -23.4], "PBE0-D3(BJ)": [-29.9, -26.6, -24.4, -22.8], "r²SCAN-D4": [-29.7, -26.4, -24.2, -22.7], "range": [1.7, 1.4, 1.2, 1.0]}, "ωB97M-V_log10_chance_per_collision": [-21.8, -18.2, -15.8, -14.2], "ωB97M-V_limited_at_300_°C_by": "a saddle", "ωB97M-V_tunnelling_factor_at_the_highest_saddle": [1.0, 1.0, 1.0, 1.0]}, "run_times": ["search over shapes, conformers and spins, with the learned potential OrbMol-v2, 4 runs (2 to 19 atoms): 7 to 200 s each on 4 vCPUs (AMD EPYC, Intel Xeon).", "ωB97X-D3(BJ) relaxations and vibrations, and single points in four functionals, in PySCF (19 atoms): 4,297 s on 16 vCPUs (AMD EPYC).", "ωB97X-D3(BJ) relaxations and vibrations, and single points in four functionals, in PySCF, 2 runs (2 to 11 atoms): 11 to 154 s each on 4 vCPUs (AMD EPYC).", "ωB97X-D3(BJ) relaxations and vibrations, and single points in four functionals, in PySCF (10 atoms): 2,920 s on 8 vCPUs (Intel Xeon).", "search for a reaction's path, with the learned potential OrbMol-v2, 2 runs (21 atoms): 834 to 962 s each on 16 vCPUs (AMD EPYC, Intel Xeon).", "ωB97X-D3(BJ) saddle search and vibrations, and single points in four functionals, in PySCF (21 atoms): 8,753 s on 16 vCPUs (Intel Xeon).", "ωB97X-D3(BJ) relaxation of a complex, its vibrations, and single points in four functionals, in PySCF (21 atoms): 4,765 s on 16 vCPUs (Intel Xeon)."]}